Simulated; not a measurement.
{"series": "On bare Cu₂O(111), one Cu atom takes 1 Cl and then one py after another", "what_changes": "their number", "about": "These values are gathered from the members' own records, and the series may have further members that aren't given here. A pair of members is compared in the methods that have both. The methods disagree on it if two put it in opposite orders, each by more than any stated margin, and it's otherwise too close to tell if one is within that margin. Signs are counted likewise. A percentage is null where the mean size is within the margin. Agreement between methods doesn't show that they're right.", "quantities": [{"quantity": "the energy for the atom to leave with its ligands, in eV", "methods_and_checks": ["A model of a step in thermal atomic layer etching. Materials and reagents are varied systematically, so this pair needn't be a known or workable etch. Each value is the energy of its equation's right side less the left, so a large positive one is a very unfavourable step. What isn't in square brackets is a gas. Each gas is the one written molecule, though some would condense or form dimers, as those of Al and Ga do strongly. Plane-wave PAW DFT, with no zero-point terms. Learned potentials proposed the structures, r²SCAN+rVV10 converged them, and any other method is a single point on those. RPBE has no dispersion term, so can put a state that dispersion binds, as it does a large adsorbed molecule, far too high. This sort of step hasn't been checked against measurements on surfaces. With two or more ligands on the atom, one search alone can miss a far lower form. "], "members": [{"member": "1", "note": "[Cu with 1 Cl and 1 py, 1 H] → [vacancy, 1 H] + CuCl(py). With 1 Cl and 1 py, 1 of the surface's own O has changed site. That state's energy includes this, on which the methods can differ much. With 1 Cl and 1 py, the Cu atom has moved 6.5 Å from its site. With 1 Cl and 1 py, a ligand is mainly bonded to a neighbouring Cu atom. In the surface with 1 Cl and 1 py on its Cu atom and 1 H on its O atoms, the gap has all but closed in r²SCAN+rVV10, and the methods can differ much over that. Around the vacancy, 1 of the surface's own O has changed site. That state's energy includes this, on which the methods can differ much. In the surface without its Cu atom and with 1 H in its place, the gap has all but closed in r²SCAN+rVV10, and the methods can differ much over that. In r²SCAN+rVV10 the vacancy can heal by 0.2 eV. HSE06-D3(BJ), RPBE, rev-vdW-DF2 and r²SCAN+rVV10 on a finer k-mesh are less sure here. Its own record lists a doubt.", "r²SCAN+rVV10": 3.38, "HSE06-D3(BJ)": 3.69, "rev-vdW-DF2": 2.76, "RPBE": 0.99}, {"member": "2", "note": "[Cu with 1 Cl and 2 py, 1 H] → [vacancy, 1 H] + CuCl(py)₂. In r²SCAN+rVV10 another spin of the surface lies within 0.3 eV, which the other methods didn't calculate and may prefer. With 1 Cl and 2 py, 1 of the surface's own O has changed site. That state's energy includes this, on which the methods can differ much. With 1 Cl and 2 py, the Cu atom has moved 3.2 Å from its site, and is already partly removed. In the surface with 1 Cl and 2 py on its Cu atom and 1 H on its O atoms, the gap has all but closed in r²SCAN+rVV10, and the methods can differ much over that. Around the vacancy, 1 of the surface's own O has changed site. That state's energy includes this, on which the methods can differ much. In the surface without its Cu atom and with 1 H in its place, the gap has all but closed in r²SCAN+rVV10, and the methods can differ much over that. In r²SCAN+rVV10 the vacancy can heal by 0.2 eV. RPBE and rev-vdW-DF2 are less sure here. Its own record lists a doubt.", "r²SCAN+rVV10": 3.75, "HSE06-D3(BJ)": 4.1, "rev-vdW-DF2": 3.13, "RPBE": 0.63}], "agreement": {"margin": 0.03, "all methods but RPBE": {"on_each_member's_sign": {"agree": 2, "disagree": 0}, "on_each_pair's_order": {"agree": 1, "disagree": 0}}, "all methods": {"on_each_member's_sign": {"agree": 2, "disagree": 0}, "on_each_pair's_order": {"agree": 0, "disagree": 1}}, "HSE06-D3(BJ) against r²SCAN+rVV10": {"on_each_member's_sign": {"agree": 2, "disagree": 0}, "on_each_pair's_order": {"agree": 1, "disagree": 0}, "mean_difference": 0.33, "mean_absolute_difference_as_percent_of_the_mean_size": 9.3, "mean_absolute_difference_in_changes_between_members_as_percent_of_their_mean_size": 10.8}, "rev-vdW-DF2 against r²SCAN+rVV10": {"on_each_member's_sign": {"agree": 2, "disagree": 0}, "on_each_pair's_order": {"agree": 1, "disagree": 0}, "mean_difference": -0.62, "mean_absolute_difference_as_percent_of_the_mean_size": 17.4, "mean_absolute_difference_in_changes_between_members_as_percent_of_their_mean_size": 0.0}, "RPBE against r²SCAN+rVV10": {"on_each_member's_sign": {"agree": 2, "disagree": 0}, "on_each_pair's_order": {"agree": 0, "disagree": 1}, "mean_difference": -2.75, "mean_absolute_difference_as_percent_of_the_mean_size": 77.3, "mean_absolute_difference_in_changes_between_members_as_percent_of_their_mean_size": 197.3}}}, {"quantity": "the energy of the whole removal from this site, in eV", "methods_and_checks": ["A model of a step in thermal atomic layer etching. Materials and reagents are varied systematically, so this pair needn't be a known or workable etch. Each value is the energy of its equation's right side less the left, so a large positive one is a very unfavourable step. What isn't in square brackets is a gas. Each gas is the one written molecule, though some would condense or form dimers, as those of Al and Ga do strongly. Plane-wave PAW DFT, with no zero-point terms. Learned potentials proposed the structures, r²SCAN+rVV10 converged them, and any other method is a single point on those. RPBE has no dispersion term, so can put a state that dispersion binds, as it does a large adsorbed molecule, far too high. This sort of step hasn't been checked against measurements on surfaces. With two or more ligands on the atom, one search alone can miss a far lower form. "], "members": [{"member": "1", "note": "[surface] + HCl + pyridine → [vacancy, 1 H] + CuCl(py). Around the vacancy, 1 of the surface's own O has changed site. That state's energy includes this, on which the methods can differ much. In the surface without its Cu atom and with 1 H in its place, the gap has all but closed in r²SCAN+rVV10, and the methods can differ much over that. In r²SCAN+rVV10 the vacancy can heal by 0.2 eV. RPBE, rev-vdW-DF2 and r²SCAN+rVV10 on a finer k-mesh are less sure here. Its own record lists a doubt.", "r²SCAN+rVV10": -0.62, "HSE06-D3(BJ)": 0.33, "rev-vdW-DF2": -0.73, "RPBE": -1.03}, {"member": "2", "note": "[surface] + HCl + 2 pyridine → [vacancy, 1 H] + CuCl(py)₂. Around the vacancy, 1 of the surface's own O has changed site. That state's energy includes this, on which the methods can differ much. In the surface without its Cu atom and with 1 H in its place, the gap has all but closed in r²SCAN+rVV10, and the methods can differ much over that. In r²SCAN+rVV10 the vacancy can heal by 0.2 eV. RPBE and rev-vdW-DF2 are less sure here. Its own record lists a doubt.", "r²SCAN+rVV10": -1.07, "HSE06-D3(BJ)": 0.01, "rev-vdW-DF2": -1.05, "RPBE": -1.02}], "agreement": {"margin": 0.03, "all methods but RPBE": {"on_each_member's_sign": {"agree": 0, "disagree": 1, "too_close_to_tell": 1}, "on_each_pair's_order": {"agree": 1, "disagree": 0}}, "all methods": {"on_each_member's_sign": {"agree": 0, "disagree": 1, "too_close_to_tell": 1}, "on_each_pair's_order": {"agree": 0, "disagree": 0, "too_close_to_tell": 1}}, "HSE06-D3(BJ) against r²SCAN+rVV10": {"on_each_member's_sign": {"agree": 0, "disagree": 1, "too_close_to_tell": 1}, "on_each_pair's_order": {"agree": 1, "disagree": 0}, "mean_difference": 1.02, "mean_absolute_difference_as_percent_of_the_mean_size": 120.1, "mean_absolute_difference_in_changes_between_members_as_percent_of_their_mean_size": 28.9}, "rev-vdW-DF2 against r²SCAN+rVV10": {"on_each_member's_sign": {"agree": 2, "disagree": 0}, "on_each_pair's_order": {"agree": 1, "disagree": 0}, "mean_difference": -0.045, "mean_absolute_difference_as_percent_of_the_mean_size": 7.7, "mean_absolute_difference_in_changes_between_members_as_percent_of_their_mean_size": 28.9}, "RPBE against r²SCAN+rVV10": {"on_each_member's_sign": {"agree": 2, "disagree": 0}, "on_each_pair's_order": {"agree": 0, "disagree": 0, "too_close_to_tell": 1}, "mean_difference": -0.18, "mean_absolute_difference_as_percent_of_the_mean_size": 27.2, "mean_absolute_difference_in_changes_between_members_as_percent_of_their_mean_size": 102.2}}}, {"quantity": "the energy of the whole removal from the bulk crystal, in eV", "methods_and_checks": ["A model of a step in thermal atomic layer etching. Materials and reagents are varied systematically, so this pair needn't be a known or workable etch. Each value is the energy of its equation's right side less the left, so a large positive one is a very unfavourable step. What isn't in square brackets is a gas. Each gas is the one written molecule, though some would condense or form dimers, as those of Al and Ga do strongly. Plane-wave PAW DFT, with no zero-point terms. Learned potentials proposed the structures, r²SCAN+rVV10 converged them, and any other method is a single point on those. RPBE has no dispersion term, so can put a state that dispersion binds, as it does a large adsorbed molecule, far too high. This sort of step hasn't been checked against measurements on surfaces. With two or more ligands on the atom, one search alone can miss a far lower form. "], "members": [{"member": "1", "note": "[Cu's share of the crystal] + HCl + pyridine → CuCl(py) + 0.5 H₂O. Its own record lists a doubt.", "r²SCAN+rVV10": -0.33, "HSE06-D3(BJ)": -0.37, "rev-vdW-DF2": -0.53, "RPBE": -0.87}, {"member": "2", "note": "[Cu's share of the crystal] + HCl + 2 pyridine → CuCl(py)₂ + 0.5 H₂O. Its own record lists a doubt.", "r²SCAN+rVV10": -0.78, "HSE06-D3(BJ)": -0.69, "rev-vdW-DF2": -0.85, "RPBE": -0.86}], "agreement": {"margin": 0.03, "all methods but RPBE": {"on_each_member's_sign": {"agree": 2, "disagree": 0}, "on_each_pair's_order": {"agree": 1, "disagree": 0}}, "all methods": {"on_each_member's_sign": {"agree": 2, "disagree": 0}, "on_each_pair's_order": {"agree": 0, "disagree": 0, "too_close_to_tell": 1}}, "HSE06-D3(BJ) against r²SCAN+rVV10": {"on_each_member's_sign": {"agree": 2, "disagree": 0}, "on_each_pair's_order": {"agree": 1, "disagree": 0}, "mean_difference": 0.025, "mean_absolute_difference_as_percent_of_the_mean_size": 11.7, "mean_absolute_difference_in_changes_between_members_as_percent_of_their_mean_size": 28.9}, "rev-vdW-DF2 against r²SCAN+rVV10": {"on_each_member's_sign": {"agree": 2, "disagree": 0}, "on_each_pair's_order": {"agree": 1, "disagree": 0}, "mean_difference": -0.135, "mean_absolute_difference_as_percent_of_the_mean_size": 24.3, "mean_absolute_difference_in_changes_between_members_as_percent_of_their_mean_size": 28.9}, "RPBE against r²SCAN+rVV10": {"on_each_member's_sign": {"agree": 2, "disagree": 0}, "on_each_pair's_order": {"agree": 0, "disagree": 0, "too_close_to_tell": 1}, "mean_difference": -0.31, "mean_absolute_difference_as_percent_of_the_mean_size": 55.9, "mean_absolute_difference_in_changes_between_members_as_percent_of_their_mean_size": 102.2}}}]}